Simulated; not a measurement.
{"material": "amorphous Si₅₆Mg₃₉Al₅ oxide", "family": "silicate, aluminate and oxynitride glasses", "design": {"Al": 5, "Mg": 39, "Sr": 0, "La": 0, "Y": 0, "Sc": 0, "Ta": 0, "Ti": 0, "nitrogen": 0}, "nominal_atomic_percent": {"Si": 21.66, "Mg": 15.09, "Al": 1.93, "O": 61.31}, "method": "One small cell of this glass, which a learned potential quenched from the melt. r²SCAN in the DFT code relaxed the atoms without spin, in a cell whose volume the potential had set, and HSE06 was run on the result. A gap lies between a cell's highest filled and lowest empty levels at Γ, so tail and defect states count. The formation energy is from the elements' crystals and O₂ and N₂ molecules, with no correction. The quench is many orders of magnitude faster than any real melt's, and the glass has no hydrogen or pores, so a deposited film may be denser or lighter. This composition may crystallise or unmix when it is really melted.", "check_against_measurements": "None of these values has been checked against measurements.", "atoms_in_the_cell": {"Al": 2, "Mg": 12, "O": 49, "Si": 17}, "shows_crystalline_order": false, "formation_energy_ev_per_atom": -2.936, "r2scan_gap_ev": 4.49, "hse06_gap_ev": 5.584, "relaxation": {"converged": true, "steps": 6, "energy_change_ev": -0.074, "largest_force_left_ev_per_angstrom": 0.028}, "structure_from_the_learned_potential": {"cubic_cell_side_angstrom": 10.182, "positions_angstrom": {"Al": [[2.748, 6.618, 8.87], [9.073, 5.494, 2.858]], "Mg": [[4.514, 8.4, 6.826], [1.921, 3.654, 2.751], [2.862, 4.154, 6.328], [4.127, 5.149, 0.768], [6.489, 1.241, 3.864], [3.605, 8.04, 1.647], [9.929, 5.362, 7.869], [5.786, 3.193, 5.99], [5.52, 8.736, 4.081], [7.611, 7.257, 8.288], [4.122, 5.988, 3.878], [6.67, 6.626, 1.502]], "O": [[3.545, 5.342, 7.918], [4.019, 2.611, 6.898], [0.607, 9.692, 7.323], [8.112, 9.975, 7.438], [6.058, 9.194, 6.007], [9.802, 1.517, 8.701], [3.651, 1.557, 9.429], [9.314, 8.693, 4.589], [1.332, 7.752, 5.516], [7.176, 2.902, 9.52], [6.047, 4.316, 7.721], [2.288, 4.795, 4.439], [1.37, 1.715, 0.573], [6.871, 1.541, 5.843], [2.268, 9.72, 3.998], [5.629, 0.684, 7.969], [5.195, 7.382, 2.626], [9.246, 7.117, 6.914], [6.456, 2.385, 1.828], [10.024, 5.692, 1.406], [8.128, 7.089, 2.91], [4.811, 4.573, 2.501], [10.167, 4.014, 3.551], [9.105, 9.207, 1.82], [3.216, 0.137, 7.215], [9.416, 9.223, 9.476], [9.861, 6.111, 4.566], [6.299, 3.204, 4.163], [0.229, 3.839, 9.642], [3.578, 6.903, 0.139], [4.738, 5.075, 5.691], [8.165, 5.368, 8.733], [0.743, 4.435, 6.397], [7.178, 9.62, 3.454], [9.037, 2.192, 1.012], [7.51, 4.773, 2.37], [5.973, 5.193, 0.049], [7.325, 0.376, 0.313], [3.895, 7.833, 5.066], [1.111, 6.087, 9.212], [4.735, 0.359, 3.682], [3.225, 0.014, 1.549], [2.446, 7.258, 3.044], [2.047, 9.691, 9.52], [5.702, 6.949, 7.54], [7.354, 7.902, 0.069], [2.681, 2.039, 3.194], [2.229, 4.553, 1.029], [2.75, 7.952, 7.761]], "Si": [[6.24, 3.822, 2.708], [7.468, 1.956, 0.618], [6.906, 4.468, 9.148], [3.239, 0.591, 3.187], [6.695, 0.262, 6.764], [2.611, 0.746, 0.211], [2.071, 9.393, 7.925], [9.504, 0.001, 8.195], [8.242, 9.197, 0.429], [0.014, 2.294, 10.07], [4.144, 1.344, 7.866], [2.433, 8.145, 4.381], [0.867, 5.111, 0.34], [9.912, 7.513, 5.512], [0.686, 4.785, 4.813], [5.034, 5.528, 7.22], [8.428, 8.659, 3.212]]}}, "structure_relaxed_by_dft": {"cubic_cell_side_angstrom": 10.182, "positions_angstrom": {"Al": [[2.739, 6.607, 8.879], [9.056, 5.5, 2.852]], "Mg": [[4.508, 8.385, 6.82], [1.927, 3.662, 2.759], [2.85, 4.154, 6.313], [4.124, 5.12, 0.742], [6.482, 1.234, 3.853], [3.619, 8.023, 1.647], [9.925, 5.374, 7.864], [5.753, 3.177, 5.969], [5.529, 8.725, 4.077], [7.603, 7.251, 8.286], [4.103, 5.998, 3.851], [6.662, 6.622, 1.51]], "O": [[3.531, 5.328, 7.925], [3.992, 2.593, 6.9], [0.625, 9.719, 7.324], [8.13, 10.027, 7.428], [6.078, 9.176, 6.042], [9.831, 1.525, 8.707], [3.645, 1.56, 9.439], [9.312, 8.694, 4.589], [1.342, 7.739, 5.504], [7.218, 2.9, 9.512], [6.032, 4.291, 7.713], [2.275, 4.795, 4.44], [1.381, 1.736, 0.592], [6.858, 1.537, 5.822], [2.261, 9.721, 3.988], [5.65, 0.72, 7.973], [5.196, 7.367, 2.635], [9.263, 7.143, 6.927], [6.472, 2.381, 1.818], [9.982, 5.698, 1.38], [8.12, 7.101, 2.907], [4.792, 4.554, 2.479], [10.176, 4.034, 3.534], [9.117, 9.198, 1.821], [3.26, 0.1, 7.25], [9.424, 9.217, 9.466], [9.842, 6.115, 4.574], [6.279, 3.201, 4.146], [0.227, 3.843, 9.644], [3.6, 6.895, 0.126], [4.725, 5.06, 5.697], [8.155, 5.361, 8.698], [0.729, 4.455, 6.391], [7.179, 9.615, 3.447], [9.049, 2.188, 1.015], [7.48, 4.786, 2.374], [5.976, 5.18, 0.039], [7.349, 0.372, 0.312], [3.895, 7.843, 5.057], [1.096, 6.091, 9.222], [4.732, 0.34, 3.708], [3.23, 0.027, 1.563], [2.458, 7.252, 3.04], [2.046, 9.7, 9.533], [5.683, 6.93, 7.563], [7.368, 7.899, 0.065], [2.716, 2.067, 3.23], [2.21, 4.571, 1.034], [2.726, 7.941, 7.766]], "Si": [[6.223, 3.819, 2.697], [7.482, 1.953, 0.617], [6.901, 4.453, 9.134], [3.24, 0.602, 3.216], [6.701, 0.278, 6.761], [2.61, 0.75, 0.235], [2.078, 9.397, 7.943], [9.52, 0.016, 8.2], [8.266, 9.185, 0.434], [0.027, 2.302, 10.079], [4.156, 1.344, 7.886], [2.439, 8.149, 4.366], [0.85, 5.119, 0.349], [9.919, 7.52, 5.507], [0.676, 4.797, 4.805], [5.021, 5.512, 7.227], [8.434, 8.664, 3.211]]}}, "run_times": ["a learned potential's quench at 7 K/ps in LAMMPS, 4 melts to a run, 4 runs (398 to 401 atoms): 4,265 to 4,603 s each on 4 vCPUs (AMD EPYC).", "a learned potential's quench of 6 small cells in LAMMPS (80 atoms): 217 s on 4 vCPUs (AMD EPYC).", "r²SCAN relaxation, 6 runs (80 to 83 atoms): 18 to 56 s each on 16 vCPUs (AMD EPYC, Intel Xeon).", "r²SCAN single point, 6 runs (80 to 83 atoms): 8 to 18 s each on 16 vCPUs (Intel Xeon).", "HSE06 single point, 6 runs (80 to 83 atoms): 21 to 42 s each on 16 vCPUs (Intel Xeon)."]}